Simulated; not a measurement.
{"material": "P2₁/m ZrSe₃(001) on Pm-3m LaAlO₃(110)", "family": "junctions of semiconductors and insulators", "design": {"substrate": "LaAlO3 Pm-3m", "film": "ZrSe3", "fit": 1}, "method": "One abrupt interface between two stoichiometric slabs in vacuum, at 0 K, with the film strained to the substrate. Indices are on the axes of each space group's standard setting. Each crystal was relaxed beforehand in r²SCAN+rVV10 in VASP. The learned potential PET-MAD ranked its faces and endings, and with D3 chose the arrangement, and but for magnetic metals and some other magnets set the film's thinning and inner displacements and each slab's far face, which DFT holds as they are. r²SCAN+rVV10 in our DFT code (PAW, 480 eV, dipole correction) relaxed up to 6 Å on each side of the interface, and the same atoms of each slab alone, for up to three pairs of endings. The values are those of the pair with the highest work of separation less the cost of its two cuts, which is the potential's less what the bare slabs gain in DFT. Band edges are those of the unstrained bulk crystals in HSE06, plus any spin–orbit shift from r²SCAN in VASP, lined up by the atoms' potentials in each slab's middle, and followed to the interface along any field there.", "check_against_measurements": {"summary": "The valence offsets were compared with published measurements on 103 pairs, whatever face was measured, and the conduction offsets on 40, many of them derived from measured gaps. They were 0.91 and 0.93 eV off (root mean square). Half of the valence offsets were within 0.38 eV, but 19 missed by over 1 eV, and the worst by 3.9 eV. Sorted afterwards, those with a face that is said to be made neutral by a partly filled plane, or with a warning of a field, did no better than predicting no change, and those with a gap of over 6 eV were about 1.2 eV off. The work and the dipole are unchecked. About a fifth of the library was added after this comparison: most of its magnets, ordered alloys and semimetals, every crystal of over 24 atoms, and those with Pr, Nd or a noble gas.", "properties": {"valence offset": {"bar": "missed, with a mean error in a change of 0.92 eV, against a bar of 0.35 and 1.76 for predicting no change", "least_change_taken_as_resolved": "0.95 eV"}, "conduction offset": {"bar": "missed, with a mean error in a change of 0.70 eV, against a bar of 0.35 and 1.42 for predicting no change", "least_change_taken_as_resolved": "0.95 eV"}}}, "warnings": ["Nothing tests how far the two crystals would react in time, or whether this interface could be grown. Other faces, endings or oxygen contents can give very different values."], "caution": "Some of these results are doubtful; see the notes after them.", "substrate": {"formula": "LaAlO3", "space_group": "Pm-3m", "lattice_lengths_A": [3.775, 3.775, 3.775], "face": "(110)", "cells_in_the_ending": 1, "outer_planes_before_relaxing": "O, LaAlO at 1.3 Å, O₂ at 2.7 Å (the cut goes through a plane of O₂, and leaves it partly filled, with O)", "on_the_relaxed_bare_face": "each element's outermost atom lies at a depth of 0.0 Å for O, 0.9 Å for La and 1.1 Å for Al", "hse06_gap_eV": 4.87, "r2scan_rvv10_gap_without_spin_orbit_coupling_eV": 4.0, "spin_orbit_coupling_included": true, "bare_ionisation_energy_eV": 7.39, "bare_electron_affinity_eV": 2.53}, "film": {"formula": "ZrSe3", "space_group": "P2_1/m", "lattice_lengths_A": [5.418, 3.761, 9.544], "face": "(001)", "cells_in_the_ending": 1, "outer_planes_before_relaxing": "Se₂, Zr at 1.7 Å, Se at 2.6 Å", "on_the_relaxed_bare_face": "each element's outermost atom lies at a depth of 0.0 Å for Se and 1.6 Å for Zr", "note": "The lattice lengths are the unstrained crystal's, and the bare levels the strained film's.", "hse06_gap_eV": 0.95, "r2scan_rvv10_gap_without_spin_orbit_coupling_eV": 0.56, "spin_orbit_coupling_included": true, "bare_ionisation_energy_eV": 5.71, "bare_electron_affinity_eV": 4.76}, "fit": "1 cell of ZrSe₃(001) on 1 of LaAlO₃(110), with [010] along [001], in 20.2 Å² and 59 atoms; the film is strained by +0.4% and −1.5% in the plane and +0.5% along its normal", "values": {"valence_offset_eV": 1.33, "conduction_offset_eV": -2.59, "work_of_separation_J_per_m2": 0.46, "shortest_distance_across_A": 3.32, "interface_dipole_eV": -0.35, "alignment": "straddling (type I), with the lower conduction edge in ZrSe₃ and the higher valence edge in ZrSe₃"}, "standard_errors": {}, "definitions": {"valence_offset_eV": "The film's valence edge less the substrate's.", "conduction_offset_eV": "The film's conduction edge less the substrate's.", "work_of_separation_J_per_m2": "The energy to part the interface into two relaxed slabs, with the film still strained.", "shortest_distance_across_A": "The shortest distance between an atom of the substrate and one of the film.", "interface_dipole_eV": "How far joining raises the film's levels against the substrate's, from where a common vacuum level puts them."}, "search": ["the learned potential PET-MAD, with D3's dispersion, relaxed 32 placings, and has a work of separation of 0.62 J/m² for this one", "LaAlO₃ ends, before relaxing and in one cell of its face, in O, LaAlO at 1.3 Å, O₂ at 2.7 Å (the cut goes through a plane of O₂, and leaves it partly filled, with O)", "ZrSe₃ ends, before relaxing and in one cell of its face, in Se₂, Zr at 1.7 Å, Se at 2.6 Å"], "other_endings": [], "bonding": "shortest distance across 3.32 Å (Se–O, the film's atom first); contacts within 1.17 times their covalent radii and 0.7 Å of both atoms' shortest: Se–La 5.0 per nm² at 3.44 Å", "structure": {"cell_A": [[3.775, 0.0, 0.0], [0.0, 5.338, 0.0], [0.0, 0.0, 60.48]], "symbols": "O La Al O O O La Al O O O La Al O O O La Al O O O La Al O O O La Al O O O La Al O O Se Se Zr Se Se Zr Se Se Se Se Zr Se Se Zr Se Se Se Se Zr Se Se Zr Se Se", "substrate_atoms": 35, "positions_from_the_learned_potential_A": [[1.89, 4.32, 7.38], [0.0, 5.28, 8.35], [1.89, 2.82, 8.46], [0.0, 2.53, 8.28], [1.89, 1.28, 9.59], [1.89, 3.9, 9.91], [3.77, 2.65, 11.09], [1.89, 0.0, 11.07], [0.0, 0.02, 11.07], [1.89, 4.06, 12.48], [1.89, 1.38, 12.36], [0.0, 0.0, 13.74], [1.89, 2.67, 13.74], [0.0, 2.67, 13.74], [1.89, 1.33, 15.08], [1.89, 4.0, 15.08], [0.0, 2.67, 16.41], [1.89, 0.0, 16.41], [0.0, 0.0, 16.41], [1.89, 4.0, 17.75], [1.89, 1.33, 17.75], [0.0, 0.0, 19.08], [1.89, 2.67, 19.08], [0.0, 2.67, 19.08], [1.89, 1.39, 20.47], [1.89, 4.08, 20.33], [3.77, 2.64, 21.74], [1.89, 5.34, 21.76], [0.0, 0.02, 21.74], [1.89, 3.87, 22.88], [1.89, 1.24, 23.25], [0.0, 5.27, 24.53], [1.89, 2.8, 24.33], [0.0, 2.56, 24.45], [1.89, 4.26, 25.43], [1.89, 3.05, 53.1], [1.91, 0.71, 53.09], [0.02, 1.89, 51.46], [0.02, 4.55, 50.45], [1.9, 1.88, 49.48], [1.9, 4.55, 48.48], [0.01, 0.38, 46.85], [0.02, 3.39, 46.82], [1.89, 1.83, 43.59], [1.91, 4.84, 43.57], [0.01, 0.67, 41.94], [0.01, 3.34, 40.95], [1.9, 0.67, 39.95], [1.9, 3.34, 38.96], [0.01, 4.51, 37.34], [0.02, 2.18, 37.31], [1.89, 0.61, 34.08], [1.91, 3.62, 34.06], [0.01, 4.79, 32.43], [0.01, 2.12, 31.43], [1.9, 4.8, 30.44], [1.9, 2.13, 29.45], [0.0, 3.36, 27.94], [0.03, 1.01, 27.71]], "relaxed_positions_A": [[1.89, 4.32, 7.38], [0.0, 5.28, 8.35], [1.89, 2.82, 8.46], [0.0, 2.53, 8.28], [1.89, 1.28, 9.59], [1.89, 3.9, 9.91], [3.77, 2.65, 11.09], [1.89, 0.0, 11.07], [0.0, 0.02, 11.07], [1.89, 4.06, 12.48], [1.89, 1.38, 12.36], [0.0, 0.0, 13.74], [1.89, 2.67, 13.74], [0.0, 2.67, 13.74], [1.89, 1.33, 15.08], [1.89, 4.0, 15.08], [0.0, 2.67, 16.41], [1.89, 0.0, 16.41], [0.0, 0.0, 16.41], [1.89, 4.0, 17.75], [1.89, 1.33, 17.75], [0.0, 0.0, 19.08], [1.89, 2.67, 19.08], [0.0, 2.67, 19.08], [1.89, 1.39, 20.49], [1.89, 4.07, 20.35], [3.78, 2.65, 21.74], [1.89, 5.34, 21.77], [0.0, 0.03, 21.77], [1.89, 3.88, 22.91], [1.89, 1.26, 23.27], [0.0, 5.29, 24.51], [1.89, 2.82, 24.36], [0.0, 2.54, 24.51], [1.89, 4.28, 25.46], [1.88, 3.05, 53.18], [1.91, 0.71, 53.17], [0.01, 1.89, 51.55], [0.01, 4.55, 50.54], [1.9, 1.89, 49.56], [1.9, 4.55, 48.56], [0.01, 0.39, 46.94], [0.01, 3.39, 46.91], [1.89, 1.83, 43.68], [1.91, 4.84, 43.65], [0.01, 0.67, 42.03], [0.01, 3.34, 41.04], [1.9, 0.67, 40.04], [1.9, 3.34, 39.05], [0.01, 4.51, 37.42], [0.01, 2.18, 37.39], [1.89, 0.61, 34.16], [1.91, 3.62, 34.14], [0.01, 4.79, 32.51], [0.01, 2.12, 31.52], [1.9, 4.8, 30.53], [1.9, 2.12, 29.53], [0.01, 3.37, 28.03], [0.01, 1.02, 27.78]], "largest_force_eV_per_A": 0.007}, "notes_on_the_results": {"warnings": ["LaAlO₃'s bare levels, and so the dipole, are those of its partly filled plane, and may be far from a real surface's. So may the line-up, where the crystals hardly bond."]}, "run_times": ["structure search with the learned potential PET-MAD and D3 (59 atoms): 145 s on 16 vCPUs (AMD EPYC).", "r²SCAN+rVV10 potentials and edges of a bulk crystal in our DFT code, 2 runs (5 to 8 atoms): 4 to 10 s each on 16 vCPUs (AMD EPYC).", "HSE06 band edges of a bulk crystal in our DFT code, 2 runs (5 to 8 atoms): 5 to 9 s each on 16 vCPUs (AMD EPYC).", "r²SCAN+rVV10 relaxation of a slab in our DFT code, 3 runs (24 to 59 atoms): 30 to 199 s each on 16 vCPUs (AMD EPYC).", "r²SCAN+rVV10 single point of a slab in our DFT code, 3 runs (24 to 59 atoms): 11 to 64 s each on 16 vCPUs (AMD EPYC, Intel Xeon)."]}